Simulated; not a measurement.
{"material": "Cmcm BaZnOS(010) on P-4m2 InGaP₂(001) [zincblende (100)]", "family": "junctions of semiconductors and insulators", "design": {"substrate": "InGaP2", "film": "BaZnOS", "fit": 1}, "method": "One abrupt interface between two stoichiometric slabs in vacuum, at 0 K, with the film strained to the substrate. Indices are on the axes of each space group's standard setting. Each crystal was relaxed beforehand in r²SCAN+rVV10 in VASP. The learned potential PET-MAD ranked its faces and endings, and with D3 chose the arrangement, and but for magnetic metals and some other magnets set the film's thinning and inner displacements and each slab's far face, which DFT holds as they are. r²SCAN+rVV10 in our DFT code (PAW, 480 eV, dipole correction) relaxed up to 6 Å on each side of the interface, and the same atoms of each slab alone, for up to three pairs of endings. The values are those of the pair with the highest work of separation less the cost of its two cuts, which is the potential's less what the bare slabs gain in DFT. Band edges are those of the unstrained bulk crystals in HSE06, plus any spin–orbit shift from r²SCAN in VASP, lined up by the atoms' potentials in each slab's middle, and followed to the interface along any field there.", "check_against_measurements": {"summary": "The valence offsets were compared with published measurements on 103 pairs, whatever face was measured, and the conduction offsets on 40, many of them derived from measured gaps. They were 0.91 and 0.93 eV off (root mean square). Half of the valence offsets were within 0.38 eV, but 19 missed by over 1 eV, and the worst by 3.9 eV. Sorted afterwards, those with a face that is said to be made neutral by a partly filled plane, or with a warning of a field, did no better than predicting no change, and those with a gap of over 6 eV were about 1.2 eV off. The work and the dipole are unchecked. About a fifth of the library was added after this comparison: most of its magnets, ordered alloys and semimetals, every crystal of over 24 atoms, and those with Pr, Nd or a noble gas.", "properties": {"valence offset": {"bar": "missed, with a mean error in a change of 0.92 eV, against a bar of 0.35 and 1.76 for predicting no change", "least_change_taken_as_resolved": "0.95 eV"}, "conduction offset": {"bar": "missed, with a mean error in a change of 0.70 eV, against a bar of 0.35 and 1.42 for predicting no change", "least_change_taken_as_resolved": "0.95 eV"}}}, "warnings": ["Under this face, InGaP₂'s ordered cell has planes with unlike shares of In and Ga, where a random alloy's are alike. So its bare levels and the values belong to this ordering and ending, and needn't be the alloy's.", "InGaP₂ is a small ordered cell, which stands for a crystal whose mixed atoms are usually disordered. Its gap and band edges may differ from a random one's by a few tenths of an eV.", "Nothing tests how far the two crystals would react in time, or whether this interface could be grown. Other faces, endings or oxygen contents can give very different values."], "caution": "Some of these results are doubtful; see the notes after them.", "substrate": {"formula": "InGaP2", "space_group": "P-4m2", "lattice_lengths_A": [3.985, 3.985, 5.709], "face": "(001)", "cells_in_the_ending": 2, "outer_planes_before_relaxing": "Ga, P₂ at 1.3 Å, In₂ at 2.9 Å", "on_the_relaxed_bare_face": "each element's outermost atom lies at a depth of 0.0 Å for Ga, 0.1 Å for P and 1.7 Å for In", "hse06_gap_eV": 1.78, "r2scan_rvv10_gap_without_spin_orbit_coupling_eV": 1.39, "spin_orbit_coupling_included": true, "bare_ionisation_energy_eV": 5.34, "bare_electron_affinity_eV": 3.56}, "film": {"formula": "BaZnOS", "space_group": "Cmcm", "lattice_lengths_A": [3.932, 12.838, 6.094], "face": "(010)", "cells_in_the_ending": 1, "outer_planes_before_relaxing": "S, BaZn at 1.2 Å, O₂ at 2.5 Å", "on_the_relaxed_bare_face": "each element's outermost atom lies at a depth of 0.0 Å for S, 1.1 Å for Zn, 1.2 Å for Ba and 2.5 Å for O", "note": "The lattice lengths are the unstrained crystal's, and the bare levels the strained film's.", "hse06_gap_eV": 3.38, "r2scan_rvv10_gap_without_spin_orbit_coupling_eV": 2.62, "spin_orbit_coupling_included": true, "bare_ionisation_energy_eV": 6.3, "bare_electron_affinity_eV": 2.92}, "fit": "4 cells of BaZnOS(010) on 6 of InGaP₂(001), with [100] along [010], in 95.3 Å² and 192 atoms; the film is strained by +1.3% and −1.9% in the plane and +0.0% along its normal", "values": {"valence_offset_eV": -1.4, "conduction_offset_eV": 0.2, "work_of_separation_J_per_m2": 0.53, "shortest_distance_across_A": 2.59, "interface_dipole_eV": -0.44, "alignment": "straddling (type I), with the lower conduction edge in InGaP₂ and the higher valence edge in InGaP₂"}, "standard_errors": {}, "definitions": {"valence_offset_eV": "The film's valence edge less the substrate's.", "conduction_offset_eV": "The film's conduction edge less the substrate's.", "work_of_separation_J_per_m2": "The energy to part the interface into two relaxed slabs, with the film still strained.", "shortest_distance_across_A": "The shortest distance between an atom of the substrate and one of the film.", "interface_dipole_eV": "How far joining raises the film's levels against the substrate's, from where a common vacuum level puts them."}, "search": ["the learned potential PET-MAD, with D3's dispersion, relaxed 32 placings of 2 pairs of endings, and has a work of separation of 0.54 J/m² for this one", "InGaP₂(001) is made neutral by a partly filled outer plane, and ends, before relaxing and in 2 cells of its face, in Ga, P₂ at 1.3 Å, In₂ at 2.9 Å", "BaZnOS ends, before relaxing and in one cell of its face, in S, BaZn at 1.2 Å, O₂ at 2.5 Å", "InGaP₂'s indices are on its ordered cell's axes, and its (001) is the (100) face of its parent zincblende"], "other_endings": ["in the same DFT with InGaP₂ ending in In, P₂ at 1.5 Å, Ga₂ at 2.9 Å, which ranks 0.07 J/m² behind: valence offset −1.72 eV, conduction offset −0.13 eV, dipole −0.31 eV and work of separation 0.53 J/m², with a bare ionisation energy of 4.88 eV for InGaP₂ and S–In nearest across (its joined cell's furthest atom, of In, moved 1.43 Å; less sure, for a rearranged joined cell)"], "bonding": "shortest distance across 2.59 Å (S–Ga, the film's atom first); contacts within 1.17 times their covalent radii and 0.7 Å of both atoms' shortest: S–Ga 2.1 per nm² at 2.59–2.60 Å, Ba–P 4.2 per nm² at 3.63–3.70 Å", "structure": {"cell_A": [[0.0, 7.969, 0.0], [-11.954, -3.985, 0.0], [0.0, 0.0, 53.76]], "symbols": "Ga P P In In P P Ga Ga P P In In P P Ga Ga P P In In P P Ga Ga P P In In P P Ga Ga P P In In P P Ga Ga P P In In P P Ga Ga P P In In P P Ga Ga P P In In P P Ga Ga P P In In P P Ga Ga P P In In P P Ga Ga P P In In P P Ga Ga P P In In P P Ga S Ba Zn O O Zn Ba S S Ba Zn O O Zn Ba S S Ba Zn O O Zn Ba S S Ba Zn O O Zn Ba S S Ba Zn O O Zn Ba S S Ba Zn O O Zn Ba S S Ba Zn O O Zn Ba S S Ba Zn O O Zn Ba S S Ba Zn O O Zn Ba S S Ba Zn O O Zn Ba S S Ba Zn O O Zn Ba S S Ba Zn O O Zn Ba S", "substrate_atoms": 96, "positions_from_the_learned_potential_A": [[-9.96, -1.99, 6.7], [-5.98, 4.18, 6.78], [-9.96, 3.79, 6.78], [-7.97, -0.0, 8.42], [-7.97, 3.98, 8.42], [-7.97, -1.99, 9.98], [-7.97, 1.99, 9.98], [-9.96, -1.99, 11.28], [-9.96, 1.99, 11.28], [-5.98, 3.98, 12.58], [-9.96, 3.98, 12.58], [-7.97, 0.0, 14.13], [-7.97, 3.98, 14.13], [-7.97, -1.99, 15.68], [-7.97, 1.99, 15.68], [-9.96, -1.99, 16.99], [-9.96, 1.99, 16.99], [-5.98, 3.98, 18.29], [-9.96, 3.98, 18.29], [-7.97, 0.0, 19.84], [-7.97, 3.98, 19.84], [-7.97, -1.99, 21.39], [-7.97, 1.99, 21.39], [-9.96, -1.99, 22.7], [-9.96, 1.99, 22.7], [-6.07, 3.99, 23.98], [-9.91, 4.0, 24.08], [-7.92, -0.02, 25.74], [-7.93, 4.0, 25.74], [-7.77, -1.99, 27.43], [-7.83, 1.99, 27.36], [-10.08, 1.99, 27.73], [-1.99, 5.98, 6.7], [-9.96, 0.19, 6.78], [-1.99, 3.79, 6.78], [-0.0, 7.97, 8.42], [-0.0, 3.98, 8.42], [-11.95, 1.99, 9.98], [-0.0, 1.99, 9.98], [-1.99, 5.98, 11.28], [-1.99, 1.99, 11.28], [-9.96, 0.0, 12.58], [-1.99, 3.98, 12.58], [0.0, 0.0, 14.13], [0.0, 3.98, 14.13], [0.0, 5.98, 15.68], [0.0, 1.99, 15.68], [-1.99, 5.98, 16.99], [-1.99, 1.99, 16.99], [-9.96, 0.0, 18.29], [-1.99, 3.98, 18.29], [0.0, 0.0, 19.84], [0.0, 3.98, 19.84], [0.0, 5.98, 21.39], [0.0, 1.99, 21.39], [-1.99, 5.98, 22.7], [-1.99, 1.99, 22.7], [-9.92, -0.02, 24.08], [-1.95, 3.97, 23.92], [-0.02, 7.93, 25.56], [-0.02, 4.02, 25.56], [-0.3, 5.98, 27.14], [-0.11, 1.99, 27.22], [-2.25, 1.99, 26.91], [-5.98, 1.99, 6.7], [-1.99, 0.19, 6.78], [-5.98, -0.19, 6.78], [-3.99, 3.98, 8.42], [-3.99, -0.0, 8.42], [-3.98, 1.99, 9.98], [-3.99, 5.97, 9.98], [-5.98, 1.99, 11.28], [-5.98, 5.98, 11.28], [-1.99, -0.0, 12.58], [-5.98, 0.0, 12.58], [-3.98, 3.98, 14.13], [-3.98, 0.0, 14.13], [-3.98, 1.99, 15.68], [-3.98, 5.98, 15.68], [-5.98, 1.99, 16.99], [-5.98, 5.98, 16.99], [-1.99, -0.0, 18.29], [-5.98, 0.0, 18.29], [-3.98, 3.98, 19.84], [-3.98, 0.0, 19.84], [-3.98, 1.99, 21.39], [-3.98, 5.98, 21.39], [-5.98, 1.99, 22.7], [-5.98, 5.98, 22.7], [-1.95, 0.01, 23.92], [-6.06, -0.01, 23.98], [-4.0, 4.05, 25.35], [-4.0, -0.07, 25.36], [-4.4, 2.0, 26.84], [-3.44, 5.98, 26.87], [-5.5, 5.95, 27.74], [-1.63, 4.0, 47.06], [-10.6, 0.01, 45.88], [-1.63, 5.99, 45.91], [-0.12, 5.98, 44.6], [-3.16, 5.99, 44.61], [-10.6, -1.98, 43.3], [-1.63, 4.0, 43.27], [-10.59, 0.01, 42.12], [-1.63, 5.99, 40.67], [-10.59, 2.0, 39.55], [-1.63, 4.0, 39.47], [-0.13, 3.99, 38.19], [-3.12, 4.0, 38.19], [-10.59, 0.01, 36.91], [-1.63, 2.0, 36.83], [-10.59, 2.0, 35.7], [-1.63, 3.96, 34.23], [-10.6, -0.0, 33.16], [-1.63, 5.99, 33.08], [-0.19, 5.99, 31.76], [-3.07, 5.98, 31.77], [-10.55, -1.99, 30.48], [-1.62, 4.05, 30.27], [-10.51, 0.08, 29.4], [-7.61, 0.01, 47.06], [-4.62, 0.01, 45.88], [-7.61, 2.0, 45.91], [-6.1, 2.0, 44.6], [-9.14, 2.0, 44.61], [-4.62, 5.99, 43.3], [-7.61, 0.02, 43.27], [-4.62, 0.01, 42.12], [-7.61, 2.0, 40.67], [-4.62, 2.0, 39.55], [-7.6, 0.01, 39.47], [-6.11, 0.0, 38.19], [-9.1, 0.01, 38.19], [-4.62, 0.01, 36.91], [-7.61, -1.98, 36.83], [-4.62, 2.0, 35.7], [-7.61, 0.01, 34.32], [-4.62, 0.02, 33.15], [-7.59, 2.0, 33.14], [-6.13, 2.0, 31.82], [-9.09, 2.0, 31.91], [-4.64, 5.99, 30.64], [-7.61, 0.01, 30.46], [-4.71, -0.06, 29.39], [-1.63, 0.01, 47.06], [-10.6, 3.99, 45.88], [-1.63, 2.0, 45.91], [-0.12, 2.0, 44.6], [-3.16, 2.0, 44.61], [-10.6, 2.0, 43.3], [-1.63, 0.02, 43.27], [-10.59, 4.0, 42.12], [-1.63, 2.0, 40.67], [-10.59, -1.98, 39.55], [-1.63, 0.01, 39.47], [-0.13, 0.0, 38.19], [-3.12, 0.01, 38.19], [-10.59, 4.0, 36.91], [-1.63, 5.99, 36.83], [-10.59, -1.98, 35.7], [-1.63, 0.05, 34.23], [-10.6, 4.01, 33.16], [-1.64, 2.01, 32.94], [-0.19, 2.0, 31.61], [-3.1, 2.01, 31.61], [-10.57, 2.0, 30.65], [-1.61, -0.03, 30.29], [-10.51, 3.92, 29.4], [-7.61, 4.0, 47.06], [-4.62, 3.99, 45.88], [-7.61, -1.98, 45.91], [-6.1, -1.98, 44.6], [-9.14, -1.98, 44.61], [-4.62, 2.0, 43.3], [-7.61, 4.0, 43.27], [-4.62, 4.0, 42.12], [-7.61, -1.98, 40.67], [-4.62, 5.99, 39.55], [-7.6, 4.0, 39.47], [-6.11, 3.99, 38.19], [-9.1, 4.0, 38.19], [-4.62, 4.0, 36.91], [-7.61, 2.0, 36.83], [-4.62, 5.99, 35.7], [-7.61, 4.0, 34.31], [-4.62, 3.98, 33.15], [-7.63, -1.98, 33.13], [-6.13, -1.97, 31.89], [-9.11, -1.99, 31.82], [-4.69, 2.0, 30.48], [-7.62, 3.99, 30.47], [-4.72, 4.08, 29.4]], "relaxed_positions_A": [[-9.96, -1.99, 6.7], [-5.98, 4.18, 6.78], [-9.96, 3.79, 6.78], [-7.97, -0.0, 8.42], [-7.97, 3.98, 8.42], [-7.97, -1.99, 9.98], [-7.97, 1.99, 9.98], [-9.96, -1.99, 11.28], [-9.96, 1.99, 11.28], [-5.98, 3.98, 12.58], [-9.96, 3.98, 12.58], [-7.97, 0.0, 14.13], [-7.97, 3.98, 14.13], [-7.97, -1.99, 15.68], [-7.97, 1.99, 15.68], [-9.96, -1.99, 16.99], [-9.96, 1.99, 16.99], [-5.98, 3.98, 18.29], [-9.96, 3.98, 18.29], [-7.97, 0.0, 19.84], [-7.97, 3.98, 19.84], [-7.97, -1.99, 21.39], [-7.97, 1.99, 21.39], [-9.96, -1.99, 22.7], [-9.96, 1.99, 22.7], [-6.06, 4.0, 23.99], [-9.91, 4.0, 24.09], [-7.93, -0.02, 25.75], [-7.93, 4.0, 25.74], [-7.8, -2.0, 27.45], [-7.83, 1.99, 27.37], [-10.08, 1.99, 27.73], [-1.99, 5.98, 6.7], [-9.96, 0.19, 6.78], [-1.99, 3.79, 6.78], [-0.0, 7.97, 8.42], [-0.0, 3.98, 8.42], [-11.95, 1.99, 9.98], [-0.0, 1.99, 9.98], [-1.99, 5.98, 11.28], [-1.99, 1.99, 11.28], [-9.96, 0.0, 12.58], [-1.99, 3.98, 12.58], [0.0, 0.0, 14.13], [0.0, 3.98, 14.13], [0.0, 5.98, 15.68], [0.0, 1.99, 15.68], [-1.99, 5.98, 16.99], [-1.99, 1.99, 16.99], [-9.96, 0.0, 18.29], [-1.99, 3.98, 18.29], [0.0, 0.0, 19.84], [0.0, 3.98, 19.84], [0.0, 5.98, 21.39], [0.0, 1.99, 21.39], [-1.99, 5.98, 22.7], [-1.99, 1.99, 22.7], [-9.91, -0.01, 24.09], [-1.95, 3.97, 23.93], [-0.02, 7.94, 25.56], [-0.02, 4.02, 25.56], [-0.3, 5.98, 27.15], [-0.06, 1.99, 27.21], [-2.22, 1.99, 26.92], [-5.98, 1.99, 6.7], [-1.99, 0.19, 6.78], [-5.98, -0.19, 6.78], [-3.99, 3.98, 8.42], [-3.99, -0.0, 8.42], [-3.98, 1.99, 9.98], [-3.99, 5.97, 9.98], [-5.98, 1.99, 11.28], [-5.98, 5.98, 11.28], [-1.99, 0.0, 12.58], [-5.98, 0.0, 12.58], [-3.98, 3.98, 14.13], [-3.98, 0.0, 14.13], [-3.98, 1.99, 15.68], [-3.98, 5.98, 15.68], [-5.98, 1.99, 16.99], [-5.98, 5.98, 16.99], [-1.99, 0.0, 18.29], [-5.98, 0.0, 18.29], [-3.98, 3.98, 19.84], [-3.98, 0.0, 19.84], [-3.98, 1.99, 21.39], [-3.98, 5.98, 21.39], [-5.98, 1.99, 22.7], [-5.98, 5.98, 22.7], [-1.95, 0.01, 23.93], [-6.06, -0.01, 23.99], [-3.99, 4.03, 25.37], [-4.0, -0.05, 25.38], [-4.37, 2.0, 26.9], [-3.46, 5.98, 26.89], [-5.53, 5.95, 27.69], [-1.64, 4.0, 47.09], [-10.61, 0.01, 45.9], [-1.64, 5.99, 45.93], [-0.13, 5.98, 44.62], [-3.17, 5.99, 44.64], [-10.61, -1.98, 43.32], [-1.64, 4.0, 43.29], [-10.6, 0.01, 42.14], [-1.64, 5.99, 40.7], [-10.6, 2.0, 39.57], [-1.64, 3.99, 39.49], [-0.14, 3.99, 38.22], [-3.13, 4.0, 38.21], [-10.6, 0.01, 36.93], [-1.64, 2.0, 36.85], [-10.6, 2.0, 35.73], [-1.64, 3.96, 34.25], [-10.6, -0.0, 33.16], [-1.64, 5.98, 33.09], [-0.2, 5.99, 31.78], [-3.08, 5.98, 31.78], [-10.55, -1.99, 30.5], [-1.62, 4.04, 30.29], [-10.51, 0.07, 29.42], [-7.62, 0.01, 47.09], [-4.63, 0.01, 45.9], [-7.62, 2.0, 45.93], [-6.11, 2.0, 44.62], [-9.14, 2.0, 44.64], [-4.63, 5.99, 43.32], [-7.62, 0.01, 43.29], [-4.63, 0.01, 42.14], [-7.61, 2.0, 40.7], [-4.62, 2.0, 39.57], [-7.61, 0.01, 39.49], [-6.12, 0.0, 38.22], [-9.11, 0.01, 38.21], [-4.62, 0.01, 36.93], [-7.61, -1.98, 36.85], [-4.63, 2.0, 35.73], [-7.62, 0.01, 34.34], [-4.63, 0.02, 33.15], [-7.6, 2.0, 33.16], [-6.13, 2.0, 31.85], [-9.1, 2.0, 31.92], [-4.65, 5.99, 30.64], [-7.62, 0.01, 30.48], [-4.72, -0.06, 29.41], [-1.64, 0.01, 47.09], [-10.61, 3.99, 45.9], [-1.64, 2.0, 45.93], [-0.13, 2.0, 44.62], [-3.17, 2.0, 44.64], [-10.61, 2.0, 43.32], [-1.64, 0.01, 43.29], [-10.6, 4.0, 42.14], [-1.64, 2.0, 40.7], [-10.6, -1.98, 39.57], [-1.64, 0.01, 39.49], [-0.14, 0.0, 38.22], [-3.13, 0.01, 38.21], [-10.6, 3.99, 36.93], [-1.64, 5.99, 36.85], [-10.6, -1.98, 35.73], [-1.64, 0.04, 34.24], [-10.6, 4.01, 33.17], [-1.64, 2.01, 32.96], [-0.18, 2.0, 31.65], [-3.09, 2.01, 31.63], [-10.57, 2.0, 30.65], [-1.62, -0.03, 30.3], [-10.51, 3.93, 29.42], [-7.62, 4.0, 47.09], [-4.63, 3.99, 45.9], [-7.62, -1.98, 45.93], [-6.11, -1.99, 44.62], [-9.14, -1.98, 44.64], [-4.63, 2.0, 43.32], [-7.62, 4.0, 43.29], [-4.63, 4.0, 42.14], [-7.61, -1.98, 40.7], [-4.62, 5.98, 39.57], [-7.61, 3.99, 39.49], [-6.12, 3.99, 38.22], [-9.11, 4.0, 38.21], [-4.62, 3.99, 36.93], [-7.61, 2.0, 36.85], [-4.63, 5.99, 35.73], [-7.62, 4.0, 34.34], [-4.62, 3.99, 33.15], [-7.63, -1.98, 33.15], [-6.14, -1.98, 31.91], [-9.11, -1.99, 31.84], [-4.7, 2.0, 30.49], [-7.62, 3.99, 30.49], [-4.73, 4.07, 29.41]], "largest_force_eV_per_A": 0.053}, "notes_on_the_results": {"known_limit": "Our DFT code often warns that a k-mesh, which is shifted off Γ, lacks the crystal's symmetry. For 107 bulk crystals with that warning, the HSE06 gaps were within 0.1 eV of VASP's. Its effect on the slabs is untested. ", "warnings": ["InGaP₂'s bare levels, and so the dipole, are those of its partly filled plane, and may be far from a real surface's. So may the line-up, where the crystals hardly bond.", "The joined cell has rearranged, moving an atom of Ga in InGaP₂ by 1.5 Å, and another search could end elsewhere."]}, "run_times": ["structure search with the learned potential PET-MAD and D3 (192 atoms): 347 s on 16 vCPUs (AMD EPYC).", "r²SCAN+rVV10 potentials and edges of a bulk crystal in our DFT code, 2 runs (4 to 8 atoms): 5 to 7 s each on 16 vCPUs (AMD EPYC, Intel Xeon).", "HSE06 band edges of a bulk crystal in our DFT code, 2 runs (4 to 8 atoms): 8 to 10 s each on 16 vCPUs (AMD EPYC).", "r²SCAN+rVV10 relaxation of a slab in our DFT code, 5 runs (96 to 192 atoms): 56 to 667 s each on 16 vCPUs (AMD EPYC, Intel Xeon).", "r²SCAN+rVV10 single point of a slab in our DFT code, 5 runs (96 to 192 atoms): 69 to 486 s each on 16 vCPUs (AMD EPYC, Intel Xeon)."]}